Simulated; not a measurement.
{"formula": "Mg3B7O13F", "space_group": "R3c", "property": "Bader charges", "method": {"name": "r²SCAN, with Bader's analysis of the density", "program": "our DFT code", "known_error": "In our tests on over 100 crystals, our DFT code's and VASP's mean charges of an element differed by 0.01 e in the median, and by about 0.3 e at most, in perchlorates, where our DFT code's match a calculation with all the electrons."}, "notes": ["A Bader charge is not an oxidation state: in a salt it's usually smaller, and in an alloy it also counts how the atoms share the space.", "Our own script averages the atoms' charges, and gives any maximum of the density on a bond between two like atoms of a non-metal or metalloid to those atoms.", "The remaining notes are on the crystal's structure and ground state.", "The gap in r²SCAN is typically 20 to 30% too narrow, by our tests."], "structure": {"cell": {"a": 8.46, "c": 21.13}, "sites": [["Mg", "18b", 0.059, 0.529, 0], ["B", "6a", 0, 0, 0.1122], ["B", "18b", 0.0055, 0.4996, 0.2591], ["B", "18b", 0.1009, 0.2053, 0.4807], ["O", "6a", 0, 0, 0.4975], ["O", "18b", 0.0226, 0.4389, 0.6971], ["O", "18b", 0.0272, 0.2268, 0.9219], ["O", "18b", 0.0679, 0.3719, 0.1391], ["O", "18b", 0.1642, 0.0055, 0.6146], ["F", "6a", 0, 0, 0.3064]], "relaxed_in": "r²SCAN", "starting_structure": "a guess, made by putting other elements into another crystal's structure, and relaxing or resizing it with learned potentials"}, "values": {"mean_charges_e": {"Mg": 1.78, "B": 2.44, "O": -1.65, "F": -0.92}, "mean_basin_volumes_Å3": {"Mg": 5.4, "B": 1.2, "O": 13.3, "F": 18.3}}, "ground_state": {"method": "r²SCAN", "program": "our DFT code", "energy_above_hull_meV_per_atom": 0, "magnetic_order": "none"}, "run_times": {"this_property": ["Our DFT code, r²SCAN single point with Bader charges (48 atoms, 108 k-points): 36 s on 16 vCPUs (AMD EPYC)."]}}